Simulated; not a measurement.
{"subject": "Diffusion of the Cu vacancy along the coincidence interface of Al-terminated θ-CuAl2(001) with Ti(0001)", "series": ["Vacancies, alone or with a guest, diffusing along the coincidence interface of Al-terminated θ-CuAl2(001) with Ti(0001), in which the moving element changes", "Diffusion of the Cu vacancy along interfaces of CuAl2 (θ phase), in which the liner or cap changes"], "method": "Plane-wave PAW r²SCAN, at a cutoff of 450 eV, with no spin–orbit coupling, zero-point energy, tunnelling or entropy. The periodic cell has 150 sites and one defect, 8.5 Å from its images. Its size is fixed, as are the atoms at its second interface, 12.4 Å away through the CuAl2 and 9.2 Å on the other side. The perfect crystal's cell has 96 sites, and meshes that are about as dense. A learned potential proposed the defect's forms and the hops between them, some of several atoms at once, from 4.5 Å into the CuAl2, where heights are negative, to 1.0 Å beyond the interface. An optimiser of ours then relaxed on r²SCAN's forces the forms that might be lowest, and the forms and saddles of the lowest routes, aiming at 0.03 eV/Å, on 4 k-points and with a Gaussian smearing of 0.25 eV. Those runs had no spin. For some lesser hop it found only a path that stays under the route's top, and no saddle. Hops in which atoms pass from site to site in a ring round the cell, or that take an antisite about half its width from the rest of the defect, were left out. Each relaxed hop was traced from end to end, in steps that move no atom by more than about 1 Å, so a short one may have no points but its ends and its top. No frequencies were calculated. Each energy is a single point on 26 k-points, with a search for lower electronic states, extrapolated from a smearing of 0.15 eV. There the program solves a few k-points and interpolates to the rest, and the search's trials take a coarser mesh. The other methods are such single points on r²SCAN's deciding structures, on 26 k-points, scaled to their own volume of CuAl2: PBEsol (360 eV, lengths × 1.0011) and RPBE (360 eV, lengths × 1.0199). Lengths, charges and moments are r²SCAN's. A route is a chain of hops that carries the defect on without end, at least partly along the named direction, and its migration barrier is its highest point over that defect's lowest form. Either element could hop into the vacancy, making antisites near it (up to three in the search's starts), so the defect is any such group that lacks one Cu atom, and it travels whole. Routes that need a second vacancy are left out. The clean interface has the crystal's composition, and a strongly bound defect may mean that a real one doesn't. Each migration barrier counts from the lowest state in its own cell, so where the interface binds the mover it can have a higher one than the crystal and still carry more.", "known_errors": "In random cases without a gap, a second search, twice as hard and on another potential, changed the easiest direction's value by 0.03 eV on average (2% of the mean value), and by over 0.1 eV in 4 of 32, and the other direction's by 0.02 eV on average (1% of the mean value), and by over 0.1 eV in 3 of 32. In tests, mostly of metals' grain boundaries, a new search in a cell of about twice the area changed the easiest direction's value by 0.15 eV on average (8% of the mean value), and by over 0.1 eV in 7 of 12, and the other direction's by 0.13 eV on average (6% of the mean value), and by over 0.1 eV in 3 of 11. One ordered boundary or interface at 0 K isn't a real one, which is more disordered and has many routes. ", "lab_check": "This sort missed its lab check, of activation energies along wires' interfaces. Differences between liners or caps were off by 0.39 eV, or 128% of their measured size. Real liners and caps are often amorphous, and ours are crystals.", "clean_interface": {"method": "r²SCAN", "surface_cells_of_wire_and_partner": [3, 15], "angle_between_their_shortest_lattice_vectors_deg": 15.0, "wire_strain_percent": 0, "partner_principal_strains_percent": [0.1, -3.6], "wire_thickness_A": 12.4, "partner_thickness_A": 9.3, "wire_atoms_in_a_full_layer": 18, "wire_atoms_added_at_the_interface": 0, "wires_outer_layers": [{"atoms": 18, "spacing_from_the_partners_first_layer_A": 2.48}], "pairs_across_the_interface": {"Al-Ti": {"shortest_A": 2.63, "within_3.37_A": {"pairs_per_nm2": 43.5, "mean_A": 2.87}}, "Cu-Ti": {"shortest_A": 2.8, "within_3.5_A": {"pairs_per_nm2": 5.6, "mean_A": 2.9}}}, "work_of_separation_J_m2": 3.29, "parted_face": "The faces keep the interface's own arrangement or number of atoms, so they aren't both perfect.", "work_of_adhesion_against_a_perfect_face_J_m2": 3.26, "work_of_parting_one_layer_within_the_wire_J_m2": 2.17, "partner": "Every layer of it has distorted, by 0.51 to 0.76 Å.", "doubts": ["Some of these results are doubtful; see the notes after them."], "found_by": "learned potentials' searches over translations and the number of the wire's formula units, with the lowest forms relaxed in r²SCAN. The orientation and termination were chosen, and the interface was kept sharp.", "notes_on_the_results": {"doubts": ["It has an electronic state 0.10 eV a cell below the one in which it was relaxed."]}}, "doubts": ["Some of these results are doubtful; see the notes after them."], "in_the_perfect_crystal": [{"defect": "the Cu vacancy", "searched": {"PET-MAD": {"starts": 156, "forms": 106, "paths": 34}, "r²SCAN": {"forms": 8, "paths": 1}}, "forms": [{"form": "A", "emptiest_Cu_site_before_it_was_emptied": {"neighbours_A": {"Cu": [2.4, 2.4], "Al": [2.56, 2.56, 2.56, 2.56, 2.56, 2.56, 2.56, 2.56]}, "next_atom_beyond_those_A": 4.24, "Voronoi_volume_A3": 12.1}, "nearest_atom_to_that_site_now_A": 2.33, "over_the_lowest_form_eV": {"r²SCAN": 0.0}}, {"form": "B", "antisites": ["Al on Cu, 2.6 Å from the empty site"], "element_of_the_empty_site": "Al", "emptiest_Al_site_before_it_was_emptied": {"neighbours_A": {"Cu": [2.56, 2.56, 2.56, 2.56], "Al": [2.7, 2.85, 2.85, 3.07, 3.07, 3.07, 3.07, 3.19, 3.19, 3.19, 3.19]}, "next_atom_beyond_those_A": 4.24, "Voronoi_volume_A3": 15.6}, "nearest_atom_to_that_site_now_A": 2.33, "over_the_lowest_form_eV": {"r²SCAN": 0.74}}, {"form": "C", "antisites": ["Al on Cu, 4.2 Å from the empty site"], "element_of_the_empty_site": "Al", "emptiest_Al_site_before_it_was_emptied": {"neighbours_A": {"Cu": [2.56, 2.56, 2.56, 2.56], "Al": [2.7, 2.85, 2.85, 3.07, 3.07, 3.07, 3.07, 3.19, 3.19, 3.19, 3.19]}, "next_atom_beyond_those_A": 4.24, "Voronoi_volume_A3": 15.6}, "nearest_atom_to_that_site_now_A": 2.5, "over_the_lowest_form_eV": {"r²SCAN": 1.03}}, {"form": "D", "antisites": ["Al on Cu, 2.6 Å from the empty site", "Al on Cu, 2.6 Å from the empty site", "Cu on Al, 2.9 Å from the empty site"], "element_of_the_empty_site": "Al", "emptiest_Al_site_before_it_was_emptied": {"neighbours_A": {"Cu": [2.56, 2.56, 2.56, 2.56], "Al": [2.7, 2.85, 2.85, 3.07, 3.07, 3.07, 3.07, 3.19, 3.19, 3.19, 3.19]}, "next_atom_beyond_those_A": 4.24, "Voronoi_volume_A3": 15.6}, "nearest_atom_to_that_site_now_A": 2.0, "over_the_lowest_form_eV": {"r²SCAN": 1.03}}, {"form": "E", "antisites": ["Al on Cu, 4.2 Å from the empty site", "Cu on Al, 2.6 Å from the empty site"], "element_of_the_empty_site": "Cu", "emptiest_Cu_site_before_it_was_emptied": {"neighbours_A": {"Cu": [2.4, 2.4], "Al": [2.56, 2.56, 2.56, 2.56, 2.56, 2.56, 2.56, 2.56]}, "next_atom_beyond_those_A": 4.24, "Voronoi_volume_A3": 12.1}, "nearest_atom_to_that_site_now_A": 2.33, "over_the_lowest_form_eV": {"r²SCAN": 1.11}}, {"form": "F", "antisites": ["Al on Cu, 4.2 Å from the empty site", "Cu on Al, 4.2 Å from the empty site"], "element_of_the_empty_site": "Cu", "emptiest_Cu_site_before_it_was_emptied": {"neighbours_A": {"Cu": [2.4, 2.4], "Al": [2.56, 2.56, 2.56, 2.56, 2.56, 2.56, 2.56, 2.56]}, "next_atom_beyond_those_A": 4.24, "Voronoi_volume_A3": 12.1}, "nearest_atom_to_that_site_now_A": 2.33, "over_the_lowest_form_eV": {"r²SCAN": 1.13}}], "main_hops": [{"hop": 1, "between_forms": ["A", "A"], "atoms_that_move_A": [["Cu", 2.26]], "Cu_at_the_top": {"neighbours_A": {"Al": [2.42, 2.42, 2.42, 2.42]}, "next_atom_beyond_those_A": 3.14, "Voronoi_volume_A3": 15.7, "Bader_charge_e": -1.63}, "top_over_its_two_ends_eV": {"r²SCAN": [0.84, 0.84]}, "top_over_the_lowest_form_eV": {"r²SCAN": 0.84}}], "lowest_route_in_any_direction": {"hops_in_a_repeat": 2, "repeat_A": 4.8, "highest_hop": 1, "migration_barrier_eV": {"r²SCAN": 0.84, "PBEsol": 0.78, "RPBE": 0.66}}}], "at_the_interface": [{"defect": "the Cu vacancy", "searched": {"PET-MAD": {"starts": 790, "forms": 189, "paths": 473}, "r²SCAN": {"forms": 45, "paths": 29, "further_tops_looked_at": 11}}, "forms": [{"form": "A", "antisites": ["Al on Cu, 4.2 Å from the empty site", "Cu on Al, 2.6 Å from the empty site"], "atoms_between_sites": ["Al", "Al", "Ti", "Ti", "Ti"], "element_of_the_empty_site": "Cu", "emptiest_Cu_site_before_it_was_emptied": {"height_A": -2.15, "neighbours_A": {"Al": [2.42, 2.49, 2.56, 2.56, 2.56, 2.6, 2.61, 2.63], "Cu": [2.51], "Ti": [3.01]}, "next_atom_beyond_those_A": 3.84, "Voronoi_volume_A3": 13.1}, "nearest_atom_to_that_site_now_A": 1.96, "host_atoms_well_off_their_sites": 3, "over_the_lowest_form_eV": {"r²SCAN": 0.0}}, {"form": "B", "emptiest_Cu_site_before_it_was_emptied": {"height_A": -2.1, "neighbours_A": {"Al": [2.45, 2.53, 2.54, 2.59, 2.59, 2.6, 2.62, 2.65], "Cu": [2.51], "Ti": [2.92]}, "next_atom_beyond_those_A": 3.88, "Voronoi_volume_A3": 13.2}, "nearest_atom_to_that_site_now_A": 2.06, "host_atoms_well_off_their_sites": 2, "over_the_lowest_form_eV": {"r²SCAN": 0.22}}, {"form": "C", "antisites": ["Cu on Al, 3.7 Å from the empty site"], "atoms_between_sites": ["Al", "Al", "Al", "Al", "Al", "Ti"], "element_of_the_empty_site": "Al", "emptiest_Al_site_before_it_was_emptied": {"height_A": -1.13, "neighbours_A": {"Cu": [2.49, 2.53], "Al": [2.63, 2.85, 2.88, 2.89], "Ti": [2.72, 2.78, 3.04]}, "next_atom_beyond_those_A": 3.16, "Voronoi_volume_A3": 16.6}, "nearest_atom_to_that_site_now_A": 1.52, "host_atoms_well_off_their_sites": 4, "over_the_lowest_form_eV": {"r²SCAN": 0.29}}, {"form": "D", "antisites": ["Al on Cu, 4.3 Å from the empty site"], "atoms_between_sites": ["Al", "Al", "Ti", "Ti", "Ti"], "element_of_the_empty_site": "Al", "emptiest_Al_site_before_it_was_emptied": {"height_A": -3.33, "neighbours_A": {"Cu": [2.53, 2.54, 2.57, 2.59], "Al": [2.77, 2.86, 2.88, 2.99, 3.01, 3.09, 3.13, 3.18, 3.19, 3.22, 3.23]}, "next_atom_beyond_those_A": 4.24, "Voronoi_volume_A3": 15.7}, "nearest_atom_to_that_site_now_A": 2.01, "host_atoms_well_off_their_sites": 4, "over_the_lowest_form_eV": {"r²SCAN": 0.3}}, {"form": "E", "antisites": ["Al on Cu, 4.2 Å from the empty site", "Cu on Al, 2.6 Å from the empty site"], "atoms_between_sites": ["Al", "Cu", "Ti", "Ti", "Ti"], "element_of_the_empty_site": "Cu", "emptiest_Cu_site_before_it_was_emptied": {"height_A": -2.15, "neighbours_A": {"Al": [2.42, 2.49, 2.56, 2.56, 2.56, 2.6, 2.61, 2.63], "Cu": [2.51], "Ti": [3.01]}, "next_atom_beyond_those_A": 3.84, "Voronoi_volume_A3": 13.1}, "nearest_atom_to_that_site_now_A": 2.14, "host_atoms_well_off_their_sites": 4, "over_the_lowest_form_eV": {"r²SCAN": 0.3}}, {"form": "F", "emptiest_Cu_site_before_it_was_emptied": {"height_A": -2.1, "neighbours_A": {"Al": [2.45, 2.53, 2.54, 2.59, 2.59, 2.6, 2.62, 2.65], "Cu": [2.51], "Ti": [2.92]}, "next_atom_beyond_those_A": 3.88, "Voronoi_volume_A3": 13.2}, "nearest_atom_to_that_site_now_A": 2.24, "over_the_lowest_form_eV": {"r²SCAN": 0.37}}, {"form": "G", "emptiest_Cu_site_before_it_was_emptied": {"height_A": -2.15, "neighbours_A": {"Al": [2.42, 2.49, 2.56, 2.56, 2.56, 2.6, 2.61, 2.63], "Cu": [2.51], "Ti": [3.01]}, "next_atom_beyond_those_A": 3.84, "Voronoi_volume_A3": 13.1}, "nearest_atom_to_that_site_now_A": 2.07, "over_the_lowest_form_eV": {"r²SCAN": 0.38}}, {"form": "H", "emptiest_Cu_site_before_it_was_emptied": {"height_A": -2.19, "neighbours_A": {"Cu": [2.45], "Al": [2.54, 2.56, 2.56, 2.58, 2.59, 2.59, 2.64, 2.67], "Ti": [2.8]}, "next_atom_beyond_those_A": 3.71, "Voronoi_volume_A3": 13.3}, "nearest_atom_to_that_site_now_A": 2.4, "over_the_lowest_form_eV": {"r²SCAN": 0.39}}, {"form": "I", "emptiest_Cu_site_before_it_was_emptied": {"height_A": -2.1, "neighbours_A": {"Al": [2.45, 2.53, 2.54, 2.59, 2.59, 2.6, 2.62, 2.65], "Cu": [2.51], "Ti": [2.92]}, "next_atom_beyond_those_A": 3.88, "Voronoi_volume_A3": 13.2}, "nearest_atom_to_that_site_now_A": 2.05, "host_atoms_well_off_their_sites": 2, "over_the_lowest_form_eV": {"r²SCAN": 0.48}}, {"form": "J", "antisites": ["Al on Cu, 4.0 Å from the empty site", "Cu on Al, 2.7 Å from the empty site"], "atoms_between_sites": ["Al", "Al"], "element_of_the_empty_site": "Cu", "emptiest_Cu_site_before_it_was_emptied": {"height_A": -2.29, "neighbours_A": {"Cu": [2.4], "Al": [2.44, 2.46, 2.46, 2.52, 2.6, 2.66, 2.73, 2.75], "Ti": [2.92]}, "next_atom_beyond_those_A": 3.42, "Voronoi_volume_A3": 13.1}, "nearest_atom_to_that_site_now_A": 1.53, "host_atoms_well_off_their_sites": 2, "over_the_lowest_form_eV": {"r²SCAN": 0.5}}, {"form": "K", "emptiest_Cu_site_before_it_was_emptied": {"height_A": -2.19, "neighbours_A": {"Cu": [2.45], "Al": [2.54, 2.56, 2.56, 2.58, 2.59, 2.59, 2.64, 2.67], "Ti": [2.8]}, "next_atom_beyond_those_A": 3.71, "Voronoi_volume_A3": 13.3}, "nearest_atom_to_that_site_now_A": 1.56, "host_atoms_well_off_their_sites": 4, "over_the_lowest_form_eV": {"r²SCAN": 0.59}}, {"form": "L", "antisites": ["Al on Cu, 4.4 Å from the empty site", "Cu on Al, 2.7 Å from the empty site"], "atoms_between_sites": ["Al", "Al"], "element_of_the_empty_site": "Cu", "emptiest_Cu_site_before_it_was_emptied": {"height_A": -2.29, "neighbours_A": {"Cu": [2.4], "Al": [2.44, 2.46, 2.46, 2.52, 2.6, 2.66, 2.73, 2.75], "Ti": [2.92]}, "next_atom_beyond_those_A": 3.42, "Voronoi_volume_A3": 13.1}, "nearest_atom_to_that_site_now_A": 1.6, "host_atoms_well_off_their_sites": 1, "over_the_lowest_form_eV": {"r²SCAN": 0.7}}, {"form": "M", "atoms_between_sites": ["Al", "Al", "Ti"], "element_of_the_empty_site": "Al", "emptiest_Al_site_before_it_was_emptied": {"height_A": -3.58, "neighbours_A": {"Cu": [2.46, 2.46, 2.54, 2.65], "Al": [2.72, 2.72, 2.79, 2.88, 2.99]}, "next_atom_beyond_those_A": 3.09, "Voronoi_volume_A3": 15.1}, "nearest_atom_to_that_site_now_A": 2.43, "host_atoms_well_off_their_sites": 2, "over_the_lowest_form_eV": {"r²SCAN": 0.78}}, {"form": "N", "antisites": ["Cu on Al, 2.7 Å from the empty site"], "atoms_between_sites": ["Al", "Al", "Al", "Ti", "Ti"], "element_of_the_empty_site": "Al", "emptiest_Al_site_before_it_was_emptied": {"height_A": -1.02, "neighbours_A": {"Cu": [2.46, 2.59], "Ti": [2.63, 2.74, 2.95], "Al": [2.71, 2.74, 2.76, 2.84, 2.86]}, "next_atom_beyond_those_A": 3.17, "Voronoi_volume_A3": 15.4}, "nearest_atom_to_that_site_now_A": 1.48, "host_atoms_well_off_their_sites": 2, "over_the_lowest_form_eV": {"r²SCAN": 0.94}}], "main_hops": [{"hop": 1, "between_forms": ["M", "I"], "atoms_that_move_A": [["Cu", 3.63]], "Cu_at_the_top": {"height_A": -2.77, "neighbours_A": {"Cu": [2.31], "Al": [2.38, 2.48, 2.51, 2.64, 2.71, 2.97, 2.97]}, "next_atom_beyond_those_A": 3.38, "Voronoi_volume_A3": 16.8, "moment_muB": 0.0}, "top_over_its_two_ends_eV": {"r²SCAN": [0.73, 1.04]}, "top_over_the_lowest_form_eV": {"r²SCAN": 1.51}}, {"hop": 2, "between_forms": ["H", "L"], "atoms_that_move_A": [["Cu", 3.09], ["Al", 2.32], ["Al", 1.04]], "Cu_at_the_top": {"height_A": -2.69, "neighbours_A": {"Cu": [2.28], "Al": [2.3, 2.46, 2.5, 2.61, 2.73]}, "next_atom_beyond_those_A": 3.0, "Voronoi_volume_A3": 15.4, "moment_muB": 0.0}, "top_over_its_two_ends_eV": {"r²SCAN": [1.28, 0.97]}, "top_over_the_lowest_form_eV": {"r²SCAN": 1.67}}, {"hop": 3, "between_forms": ["K", "N"], "atoms_that_move_A": [["Cu", 3.48], ["Al", 2.2], ["Al", 1.65]], "Cu_at_the_top": {"height_A": -2.0, "neighbours_A": {"Al": [2.34, 2.38, 2.39, 2.65], "Cu": [2.5, 2.83]}, "next_atom_beyond_those_A": 3.02, "Voronoi_volume_A3": 15.3, "moment_muB": -0.0}, "top_over_its_two_ends_eV": {"r²SCAN": [1.14, 0.79]}, "top_over_the_lowest_form_eV": {"r²SCAN": 1.73}}, {"hop": 4, "between_forms": ["F", "B"], "atoms_that_move_A": [["Cu", 3.81], ["Al", 1.36]], "Cu_at_the_top": {"height_A": -1.69, "neighbours_A": {"Al": [2.32, 2.33, 2.54, 2.55], "Ti": [2.59]}, "next_atom_beyond_those_A": 3.03, "Voronoi_volume_A3": 17.7, "moment_muB": 0.02}, "top_over_its_two_ends_eV": {"r²SCAN": [1.39, 1.53]}, "top_over_the_lowest_form_eV": {"r²SCAN": 1.76}}], "lowest_route_along_[010]": {"hops_in_a_repeat": 14, "repeat_A": {"[010]": 6.0, "[-100]": 12.0}, "highest_hop": 4, "migration_barrier_eV": {"r²SCAN": 1.76, "PBEsol": 1.58, "RPBE": 1.4}}, "lowest_route_along_[-100]": {"hops_in_a_repeat": 14, "repeat_A": {"[010]": 6.0, "[-100]": 12.0}, "highest_hop": 4, "migration_barrier_eV": {"r²SCAN": 1.76, "PBEsol": 1.58, "RPBE": 1.4}}}], "result": {"in the perfect crystal": {"migration_barrier_eV": {"r²SCAN": 0.84, "PBEsol": 0.78, "RPBE": 0.66}}, "along [010]": {"migration_barrier_eV": {"r²SCAN": 1.76, "PBEsol": 1.58, "RPBE": 1.4}}, "along [-100]": {"migration_barrier_eV": {"r²SCAN": 1.76, "PBEsol": 1.58, "RPBE": 1.4}}, "segregation_energy_eV_negative_if_bound": {"r²SCAN": -0.45, "PBEsol": -0.19, "RPBE": -0.31}, "easiest_top_over_the_lowest_state_in_the_perfect_crystal_eV": {"r²SCAN": 1.3, "PBEsol": 1.39, "RPBE": 1.09}, "easiest_direction_less_the_perfect_crystal_eV": {"r²SCAN": 0.92, "PBEsol": 0.8, "RPBE": 0.74}, "agreement": "The methods agree on the sign. In r²SCAN, PBEsol and RPBE the migration barrier is higher along the interface. They span 0.18 eV, or 20% of the largest.", "with_the_segregation_energy_counted": {"about": "That difference plus the segregation energy is the change in the activation energy of the flux that this defect carries, while it's dilute and in equilibrium with the perfect crystal. A strongly bound one soon fills its sites, and then gains less. Another defect may carry more.", "easiest_direction_less_the_perfect_crystal_eV": {"r²SCAN": 0.47, "PBEsol": 0.61, "RPBE": 0.43}, "agreement": "The methods agree on the sign. In r²SCAN, PBEsol and RPBE that flux has a higher activation energy along the interface. They span 0.18 eV, or 30% of the largest."}, "log10_rates": {"about": "The common logarithm of (kT/h) exp(−E/kT), per second, with that migration barrier as E. The prefactor is assumed, and entropies and correlation are left out, so it may be off by a few powers of ten. It's for a defect that is already there.", "at_100_C": {"easiest direction": {"r²SCAN": -10.9, "PBEsol": -8.4, "RPBE": -6.0, "spread": 4.9}, "perfect crystal": {"r²SCAN": 1.5, "PBEsol": 2.4, "RPBE": 4.0, "spread": 2.5}}, "at_400_C": {"easiest direction": {"r²SCAN": -0.0, "PBEsol": 1.3, "RPBE": 2.7, "spread": 2.7}, "perfect crystal": {"r²SCAN": 6.9, "PBEsol": 7.3, "RPBE": 8.2, "spread": 1.3}}}}, "structures": {"of": "the Cu vacancy, at the interface, relaxed in r²SCAN", "cell_A": [[6.0007, 6.0007, 0.0], [-12.0015, 6.0007, 0.0], [-1.7239, -0.3663, 21.6312]], "interface_at_z_A": 10.82, "symbols": "Al Al Al Al Al Al Al Al Al Al Al Al Ti Ti Ti Ti Ti Ti Ti Ti Ti Ti Ti Ti Ti Ti Ti Cu Cu Cu Cu Cu Cu Al Al Al Al Al Al Al Al Al Al Al Al Al Al Al Al Al Al Al Al Al Al Al Al Al Al Al Al Al Al Al Al Al Al Al Al Al Al Al Al Al Al Al Al Al Al Al Al Ti Ti Ti Ti Ti Ti Ti Ti Ti Ti Ti Ti Ti Ti Ti Ti Ti Ti Ti Ti Ti Ti Ti Ti Ti Ti Ti Ti Ti Ti Ti Ti Ti Ti Ti Ti Ti Ti Ti Ti Ti Ti Ti Ti Ti Cu Cu Cu Cu Cu Cu Cu Cu Cu Cu Cu Cu Cu Cu Cu Cu Cu Cu Cu Cu Cu Cu Cu", "lowest_form_A": [[-6.83, 7.6, 20.86], [-7.43, 2.85, 21.2], [-4.1, 6.19, 21.25], [-4.16, 10.4, 0.41], [-1.38, 0.16, 21.08], [-7.83, 8.62, 0.28], [-9.13, 5.1, 21.09], [-0.52, 2.74, 21.1], [-0.83, 5.59, 21.53], [-1.54, 2.36, 0.47], [1.98, 5.35, 20.95], [-4.91, 3.7, 20.84], [3.6, 5.19, 18.62], [-7.49, 8.6, 18.37], [0.92, 6.16, 18.39], [1.77, 3.11, 19.14], [-9.32, 6.45, 18.86], [-2.06, 6.85, 19.25], [-0.96, 4.06, 18.81], [-0.3, 1.35, 18.57], [-5.5, 10.45, 19.29], [-4.8, 7.58, 18.87], [-3.84, 4.97, 18.5], [-3.01, 1.9, 19.3], [-6.55, 5.34, 19.23], [-6.14, 2.64, 18.61], [-8.75, 3.72, 18.66], [-4.83, 5.66, 0.28], [-3.94, 8.69, 21.19], [-8.02, 9.75, 20.71], [-11.01, 6.67, 20.82], [-2.58, 4.21, 20.7], [0.56, 7.34, 20.68], [-2.76, 9.78, 2.59], [-4.8, 5.78, 2.72], [0.1, 8.64, 2.76], [-7.82, 6.7, 2.4], [3.12, 3.83, 2.62], [-10.74, 5.76, 2.66], [-5.9, 8.72, 2.42], [4.17, 6.78, 2.63], [-2.89, 3.8, 2.61], [1.17, 5.75, 2.66], [0.12, 2.76, 2.7], [-1.87, 6.79, 2.55], [-5.92, 6.91, 5.0], [-1.75, 8.76, 4.97], [-2.92, 5.79, 4.93], [-4.76, 9.9, 4.88], [0.18, 0.86, 5.01], [-7.78, 8.78, 4.98], [-8.79, 5.84, 5.06], [1.23, 3.82, 5.06], [0.13, 6.86, 5.0], [-1.75, 2.74, 4.98], [3.11, 5.7, 4.92], [-4.78, 3.86, 5.05], [-3.01, 10.03, 7.04], [-4.81, 5.92, 7.3], [-5.76, 2.84, 7.5], [-7.7, 6.72, 7.69], [3.33, 3.83, 7.3], [-11.08, 5.89, 7.65], [-5.84, 8.96, 7.36], [-1.71, 0.85, 7.08], [-2.92, 3.93, 7.3], [1.33, 5.68, 7.29], [0.14, 2.87, 7.45], [-1.75, 6.99, 7.15], [-5.67, 7.36, 9.63], [-1.37, 7.92, 9.65], [-3.45, 5.73, 9.59], [-5.47, 10.26, 9.93], [-0.94, 1.04, 9.61], [-9.69, 7.88, 9.02], [-8.89, 4.4, 9.65], [0.52, 3.55, 10.06], [0.72, 6.37, 9.84], [-2.21, 3.36, 9.9], [3.05, 5.06, 9.65], [-4.97, 3.19, 10.13], [-3.2, 1.25, 11.35], [-9.06, 8.99, 11.66], [0.08, 7.54, 12.22], [1.35, 5.06, 12.13], [-10.82, 6.78, 11.27], [-3.42, 7.99, 11.38], [-1.42, 5.54, 11.39], [-0.84, 2.5, 12.14], [-7.13, 11.43, 11.81], [-6.26, 8.56, 12.01], [-5.21, 5.96, 11.88], [-3.46, 3.93, 12.21], [-7.97, 6.58, 11.03], [-7.23, 3.94, 11.74], [-9.85, 4.5, 12.2], [3.5, 5.26, 14.0], [-7.43, 8.46, 14.48], [0.98, 6.07, 14.55], [1.37, 3.22, 14.04], [-9.53, 6.78, 13.81], [-2.13, 6.97, 13.91], [-1.12, 4.43, 14.04], [-0.26, 1.09, 14.48], [-5.77, 10.5, 14.12], [-4.68, 7.97, 14.07], [-3.73, 4.94, 14.7], [-3.16, 2.07, 14.06], [-6.97, 5.82, 13.87], [-5.67, 3.4, 14.08], [-8.43, 3.56, 14.4], [-3.08, 0.58, 16.47], [-8.77, 9.86, 16.3], [-0.4, 7.58, 16.11], [0.66, 4.19, 16.61], [-10.32, 7.66, 16.53], [-3.01, 7.84, 16.66], [-1.81, 5.4, 16.62], [-1.52, 2.71, 16.41], [-12.58, 5.39, 16.67], [-5.49, 8.97, 16.6], [-5.2, 6.32, 16.42], [-4.2, 3.01, 16.66], [-7.82, 6.6, 16.51], [-6.73, 4.18, 16.55], [-9.93, 5.05, 16.24], [-3.77, 7.81, 1.29], [-6.67, 4.54, 1.49], [-9.95, 7.82, 1.44], [-6.81, 10.88, 1.29], [2.08, 7.78, 1.4], [-0.86, 4.78, 1.41], [-6.82, 4.83, 3.87], [-3.87, 7.85, 3.73], [-6.79, 10.77, 3.69], [-9.8, 7.78, 3.87], [-0.85, 4.8, 3.8], [-3.82, 1.8, 3.81], [-3.86, 7.88, 6.13], [-6.79, 4.81, 6.32], [-9.8, 7.76, 6.42], [-6.78, 10.84, 6.1], [-3.83, 1.81, 6.21], [-0.84, 4.84, 6.18], [-6.44, 4.97, 9.11], [-3.6, 8.13, 8.55], [-7.5, 9.0, 9.46], [-0.96, 5.04, 8.59], [-3.53, 1.66, 8.61]], "top_of_the_easiest_route_A": [[-6.83, 7.6, 20.86], [-7.43, 2.85, 21.2], [-4.1, 6.19, 21.25], [-4.16, 10.4, 0.41], [-1.38, 0.16, 21.08], [-7.83, 8.62, 0.28], [-9.13, 5.1, 21.09], [-0.52, 2.74, 21.1], [-0.83, 5.59, 21.53], [-1.54, 2.36, 0.47], [1.98, 5.35, 20.95], [-4.91, 3.7, 20.84], [3.6, 5.19, 18.62], [-7.49, 8.6, 18.37], [0.92, 6.16, 18.39], [1.77, 3.11, 19.14], [-9.32, 6.45, 18.86], [-2.06, 6.85, 19.25], [-0.96, 4.06, 18.81], [-0.3, 1.35, 18.57], [-5.5, 10.45, 19.29], [-4.8, 7.58, 18.87], [-3.84, 4.97, 18.5], [-3.01, 1.9, 19.3], [-6.55, 5.34, 19.23], [-6.14, 2.64, 18.61], [-8.75, 3.72, 18.66], [-4.83, 5.66, 0.28], [-3.94, 8.69, 21.19], [-8.02, 9.75, 20.71], [-11.01, 6.67, 20.82], [-2.58, 4.21, 20.7], [0.56, 7.34, 20.68], [-2.82, 9.68, 2.58], [-4.83, 5.64, 2.7], [0.08, 8.55, 2.7], [-7.87, 6.63, 2.37], [3.02, 3.75, 2.58], [-10.83, 5.65, 2.65], [-5.94, 8.63, 2.38], [4.16, 6.72, 2.65], [-2.93, 3.69, 2.61], [1.1, 5.67, 2.66], [0.08, 2.71, 2.65], [-1.9, 6.73, 2.57], [-5.97, 6.71, 4.92], [-1.87, 8.62, 4.98], [-2.98, 5.66, 4.9], [-4.86, 9.73, 4.86], [0.04, 0.66, 4.96], [-7.9, 8.61, 4.91], [-8.95, 5.61, 4.98], [1.15, 3.73, 5.0], [0.06, 6.76, 5.0], [-1.81, 2.62, 4.97], [3.05, 5.58, 4.91], [-4.83, 3.73, 5.0], [-2.85, 9.49, 7.52], [-4.96, 5.77, 7.35], [-5.84, 2.6, 7.34], [-8.01, 6.55, 7.4], [3.15, 3.58, 7.4], [-10.86, 5.35, 7.25], [-6.09, 8.44, 6.94], [-1.76, 0.59, 7.18], [-3.01, 3.84, 7.27], [1.27, 5.54, 7.28], [0.02, 2.7, 7.31], [-1.94, 6.81, 7.19], [-6.04, 6.75, 9.83], [-1.39, 8.05, 9.58], [-3.52, 5.91, 9.63], [-5.16, 11.24, 9.97], [-0.8, 1.3, 9.63], [-8.21, 8.5, 9.81], [-8.64, 5.69, 9.89], [0.72, 3.61, 9.82], [0.72, 6.4, 9.79], [-2.28, 3.48, 9.86], [3.28, 5.19, 9.74], [-4.96, 3.24, 9.92], [-3.25, 1.37, 11.37], [-8.49, 9.64, 12.33], [0.05, 7.64, 12.13], [1.28, 5.02, 12.03], [-10.45, 7.52, 11.44], [-3.21, 8.32, 11.54], [-1.51, 5.69, 11.35], [-0.92, 2.73, 12.15], [-6.84, 11.95, 11.92], [-5.96, 9.08, 11.71], [-4.81, 6.26, 12.3], [-3.59, 4.02, 12.1], [-7.74, 7.04, 12.05], [-6.94, 4.32, 11.58], [-9.67, 4.92, 12.27], [3.73, 5.7, 14.1], [-7.21, 8.42, 14.53], [1.14, 6.13, 14.47], [1.45, 3.37, 14.11], [-9.43, 6.9, 14.12], [-2.1, 7.08, 13.88], [-0.97, 4.63, 14.0], [-0.1, 1.25, 14.52], [-5.74, 10.63, 14.12], [-4.53, 8.2, 14.09], [-3.56, 4.95, 14.69], [-3.14, 2.26, 14.08], [-6.81, 5.8, 14.19], [-5.59, 3.44, 14.06], [-8.32, 3.66, 14.3], [-3.03, 0.64, 16.54], [-8.7, 9.93, 16.17], [-0.32, 7.59, 16.05], [0.72, 4.24, 16.62], [-10.24, 7.73, 16.64], [-2.92, 7.9, 16.68], [-1.74, 5.45, 16.65], [-1.47, 2.8, 16.34], [-12.52, 5.43, 16.69], [-5.41, 9.01, 16.64], [-5.09, 6.38, 16.36], [-4.16, 3.03, 16.68], [-7.73, 6.62, 16.65], [-6.66, 4.2, 16.59], [-9.86, 5.07, 16.26], [-3.78, 7.76, 1.28], [-6.72, 4.47, 1.48], [-10.01, 7.73, 1.39], [-6.88, 10.83, 1.28], [2.11, 7.65, 1.39], [-0.94, 4.75, 1.4], [-6.91, 4.69, 3.83], [-3.93, 7.72, 3.7], [-6.89, 10.63, 3.67], [-9.89, 7.65, 3.79], [-0.92, 4.7, 3.79], [-3.87, 1.68, 3.8], [-3.92, 7.7, 6.12], [-6.9, 4.63, 6.22], [-9.96, 7.62, 6.2], [-6.92, 10.61, 6.1], [-3.85, 1.65, 6.19], [-0.92, 4.71, 6.16], [-6.83, 4.53, 8.69], [-5.85, 9.18, 9.13], [-10.2, 7.43, 8.65], [-0.95, 5.03, 8.55], [-3.51, 1.62, 8.59]]}, "notes_on_the_results": {"doubts": ["For the Cu vacancy, at the interface: the host can rebuild around it into a structure that is 0.42 eV lower in r²SCAN, at the relaxations' settings. That was set aside, so its forms here are only metastable, and a route through rebuilt ones might have a lower top.", "For the Cu vacancy, at the interface: in r²SCAN, the cell without the defect is magnetic, which may be an artefact.", "For the Cu vacancy, at the interface: the final single point at its lowest form is magnetic, which lowers it by 0.16 eV in r²SCAN, and it wasn't relaxed in that state.", "For the Cu vacancy, at the interface: the final single point at its highest point along [010] is magnetic, which lowers it by 0.09 eV in r²SCAN, and it wasn't relaxed in that state.", "For the Cu vacancy, at the interface: the final single point at its highest point along [-100] is magnetic, which lowers it by 0.09 eV in r²SCAN, and it wasn't relaxed in that state."]}, "run_times": ["search for forms and paths on the learned potential PET-MAD (149 atoms): 7,807 s on 16 vCPUs (AMD EPYC).", "r²SCAN relaxations of forms, paths and saddles in the DFT code, 96 runs (95 to 149 atoms): 101 to 19,889 s each on 8 vCPUs (AMD EPYC, AMD EPYC 9755, AMD EPYC 9845, Intel Xeon, Intel Xeon 6975P-C).", "search for forms and paths on the learned potential PET-MAD, 17 runs (95 to 149 atoms): 2 to 3,480 s each on 8 vCPUs (AMD EPYC, Intel Xeon).", "r²SCAN single point, with a search for lower electronic states, in the DFT code, 18 runs (149 atoms): 121 to 263 s each on one H100.", "PBEsol stresses of the perfect crystal, for its lattice, in the DFT code (6 atoms): 51 s on 16 vCPUs (AMD EPYC).", "PBEsol single point, with a search for lower electronic states, in the DFT code, 3 runs (149 atoms): 26 to 35 s each on one H100.", "RPBE stresses of the perfect crystal, for its lattice, in the DFT code (6 atoms): 49 s on 16 vCPUs (AMD EPYC).", "RPBE single point, with a search for lower electronic states, in the DFT code, 3 runs (149 atoms): 26 to 31 s each on one H100.", "r²SCAN single point, with a search for lower electronic states, in the DFT code (150 atoms): 186 s on one H200.", "PBEsol single point, with a search for lower electronic states, in the DFT code (150 atoms): 24 s on one H200.", "RPBE single point, with a search for lower electronic states, in the DFT code (150 atoms): 48 s on one H200.", "r²SCAN single point, with a search for lower electronic states, in the DFT code, 8 runs (95 to 96 atoms): 247 to 474 s each on 8 vCPUs (AMD EPYC, Intel Xeon).", "PBEsol single point, with a search for lower electronic states, in the DFT code, 3 runs (95 to 96 atoms): 120 to 180 s each on 8 vCPUs (AMD EPYC).", "RPBE single point, with a search for lower electronic states, in the DFT code, 3 runs (95 to 96 atoms): 129 to 175 s each on 8 vCPUs (AMD EPYC)."]}